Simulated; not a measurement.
{"formula": "La5O4F7", "space_group": "C2", "property": "effective masses", "method": {"name": "r²SCAN without spin–orbit coupling or phonons, as the bare bands' conductivity masses, averaged over each edge's carriers at 300 K", "program": "The DFT code and BoltzTraP2 26.3.1"}, "notes": ["A carrier's mass is the harmonic mean over directions.", "The distance to the next band is the least at one k-point, among the states within 0.1 eV of the edge.", "Values are capped at 50 mₑ. A heavier mass is only rough, and the interpolation's noise can make it far too light.", "Coordinates of k are in the reciprocal axes of the conventional cell.", "The remaining notes are on the crystal's structure and ground state.", "The gap in r²SCAN is typically 20 to 30% too narrow, by our tests."], "caution": "Some of these results are doubtful; see the notes after them.", "structure": {"cell": {"a": 29.314, "b": 5.771, "c": 5.823, "beta": 90.34}, "sites": [["La", "4c", 0.0492, 0, 0.2178], ["La", "4c", 0.0492, 0.4954, 0.7854], ["La", "4c", 0.1465, 0.9961, 0.7765], ["La", "4c", 0.1475, 0.5225, 0.2218], ["La", "4c", 0.2494, 0.4637, 0.7749], ["O", "2a", 0, 0.2442, 0], ["O", "2a", 0, 0.7443, 0], ["O", "4c", 0.099, 0.7558, -0.0001], ["O", "4c", 0.1011, 0.2565, 0.0061], ["O", "4c", 0.2002, 0.7344, 0.9667], ["F", "2b", 0, 0.2538, 0.5], ["F", "2b", 0, 0.7538, 0.5], ["F", "4c", 0.0932, 0.2311, 0.5055], ["F", "4c", 0.0954, 0.7327, 0.5041], ["F", "4c", 0.1759, 0.3774, 0.5998], ["F", "4c", 0.1748, 0.9034, 0.3953], ["F", "4c", 0.1988, 0.2353, 0.0352], ["F", "4c", 0.2491, 0.5602, 0.3669]], "relaxed_in": "r²SCAN", "starting_structure": "a guess, made by putting other elements into another crystal's structure, and relaxing or resizing it with learned potentials"}, "values": {"electron_mass_mₑ": 5.6, "electron_masses_by_direction_mₑ": {"along b": 2.1, "along c": 23, "along a": "over 50"}, "electron_density_of_states_mass_mₑ": 5.6, "effective_density_of_conduction_states_at_300_K_per_cm3": 3.3e+20, "conduction_bottom_at": "zone-boundary point k = (0, 0, 0.5)", "distance_to_the_next_conduction_band_eV": 0.05, "hole_mass_mₑ": 4.0, "hole_masses_by_direction_mₑ": {"along b": 1.5, "along c": 13, "along a": 36}, "hole_density_of_states_mass_mₑ": 4.9, "effective_density_of_valence_states_at_300_K_per_cm3": 2.7e+20, "valence_top_at": "zone-boundary point k = (1, 0, −0.5)", "distance_to_the_next_valence_band_eV": 0.02}, "ground_state": {"method": "r²SCAN", "program": "dft", "energy_above_hull_meV_per_atom": 15, "magnetic_order": "none"}, "notes_on_the_results": {"notes": ["The conduction band comes within 0.02 eV of its bottom at the zone-boundary point k = (1, 0, −0.5) too.", "Electrons, whose edge lies at the zone-boundary point k = (0, 0, 0.5): 2.07 mₑ along b, 23.0 along c and 160 along a, with a harmonic mean of 5.64. Their band comes within 0.02 eV of that edge at the zone-boundary point k = (1, 0, −0.5), where the gap counts as direct. Their density-of-states mass, with all bands and valleys, is 5.55 mₑ. At the edge's own wavevector, the next band lies 0.18 eV higher. Among the states within 0.1 eV of the edge, that vertical distance falls to about 0.05 eV.", "HSE06 puts a band edge in another valley, so the masses may differ from these."], "on_the_method": {"known_error": "We have no test on bands as narrow as its electrons' and holes', whose masses depend strongly on the functional, and whose real carriers often hop as small polarons."}}, "run_times": {"this_property": ["r²SCAN single point with band energies, 5 runs (32 atoms, 25 k-points): from 21 s (bands at 31 k-points) to 3.8 min (bands at 320 k-points) on 16 vCPUs (AMD EPYC), summing to 9.7 min.", "BoltzTraP2, band interpolation and Boltzmann transport (32 atoms, 22 bands, 456 irreducible k-points): 7 s on 4 vCPUs (Intel Xeon).", "Together these used 2.6 vCPU-hours."]}}